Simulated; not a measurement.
{"material": "Fm-3m NdTe(100) on Fd-3m Ag₂MoO₄(110)", "family": "metals on semiconductors and insulators", "design": {"substrate": "Ag2MoO4", "film": "NdTe", "fit": 1}, "method": "One abrupt interface between two stoichiometric slabs in vacuum, at 0 K, with the film strained to the substrate. Indices are on the axes of each space group's standard setting. Each crystal was relaxed beforehand in r²SCAN+rVV10 in VASP. The learned potential PET-MAD ranked its faces and endings, and with D3 chose the arrangement, and but for magnetic metals and some other magnets set the film's thinning and inner displacements and each slab's far face, which DFT holds as they are. r²SCAN+rVV10 in our DFT code (PAW, 480 eV, dipole correction) relaxed up to 6 Å on each side of the interface, and the same atoms of each slab alone, for up to three pairs of endings. The values are those of the pair with the highest work of separation less the cost of its two cuts, which is the potential's less what the bare slabs gain in DFT. Band edges are those of the unstrained bulk crystals in HSE06, plus any spin–orbit shift from r²SCAN in VASP, lined up by the atoms' potentials in each slab's middle, and followed to the interface along any field there.", "check_against_measurements": {"summary": "The barriers were compared with published measurements on 249 pairs, whatever face was measured and with a pair's two barriers related by its measured gap, and were 0.45 eV off for electrons and 0.53 for holes (root mean square), with the largest misses on wide gaps. Their differences between two substrates under one metal beat predicting none, though for electrons only narrowly without the gaps of over 5 eV, but those between two metals on one substrate didn't: they were 0.44 eV off against 0.38, though 70% of those measured at 0.2 eV or more had the right sign. The works were compared with those of 62 pairs, mostly from liquid drops on ceramics or glass and then raised by 28% (the median by which the solid metals' calculated surface energies exceed their liquids' measured surface tensions), and were 0.76 J/m² too high on average, most of all on nitrides, SiC and diamond, and their differences were worse than predicting none (1.04 against 0.54 J/m²). The dipole is unchecked. Where two metals' barriers were calculated to differ by 0.65 eV or more, the measured difference was typically a third of that, so a ranking of metals is the calculation's, and may not hold in real contacts. The 25 electron barriers that were calculated at 0.6 eV or less, with 1.5 eV or more for holes, were 0.5 eV too low on average. About a fifth of the library was added after this comparison: most of its magnets, ordered alloys and semimetals, every crystal of over 24 atoms, and those with Pr, Nd or a noble gas. Eleven electron barriers with those metals, seven of them Cr's, were then 0.77 eV off, or 0.43 without Cr on BN, which was 2.2 eV too low. Three more were stopped unfinished.", "properties": {"electron barrier": {"bar": "missed, with an error in a change of substrate of 0.63 eV, against a bar of 0.40 and 1.31 for predicting no change", "least_change_taken_as_resolved": "0.65 eV"}, "hole barrier": {"bar": "missed, with an error in a change of substrate of 0.80 eV, against a bar of 0.40 and 1.71 for predicting no change", "least_change_taken_as_resolved": "0.8 eV"}}, "failed": {"a barrier's change between two metals on one substrate": "an error of 0.44 eV, against a bar of 0.40 and 0.38 for predicting no change", "work of separation": "an error in a change of 1.04 J/m², against a bar of 0.45 and 0.54 for predicting no change"}}, "known_limit": "Against measurements of liquid metals on crystals with a gap, this method's works of separation did worse than predicting no change. They are those of ideal, clean faces, and can be many times the measured ones, above all on diamond, SiC and nitrides. Our DFT code often warns that a k-mesh, which is shifted off Γ, lacks the crystal's symmetry. For 107 bulk crystals with that warning, the HSE06 gaps were within 0.1 eV of VASP's. Its effect on the slabs is untested.", "warnings": ["The 4f electrons of Nd are held in the core, as for a trivalent atom, by pslibrary's PAW files with an added f projector that was set by agreement with VASP.", "Nothing tests how far the two crystals would react in time, or whether this interface could be grown. Other faces, endings or oxygen contents can give very different values."], "caution": "Some of these results are doubtful; see the notes after them.", "substrate": {"formula": "Ag2MoO4", "space_group": "Fd-3m", "lattice_lengths_A": [9.24, 9.24, 9.24], "face": "(110)", "cells_in_the_ending": 1, "outer_planes_before_relaxing": "AgO₂, Ag₂Mo₂O₄ at 1.6 Å (the cut goes through a plane of Ag₂O₄, and leaves it partly filled, with AgO₂)", "on_the_relaxed_bare_face": "each element's outermost atom lies at a depth of 0.0 Å for O, 0.1 Å for Ag and 1.4 Å for Mo", "hse06_gap_eV": 3.5, "r2scan_rvv10_gap_without_spin_orbit_coupling_eV": 2.34, "spin_orbit_coupling_included": true, "bare_ionisation_energy_eV": 6.96, "bare_electron_affinity_eV": 3.46}, "film": {"formula": "NdTe", "space_group": "Fm-3m", "lattice_lengths_A": [6.339, 6.339, 6.339], "face": "(100)", "cells_in_the_ending": 1, "outer_planes_before_relaxing": "NdTe, NdTe at 3.2 Å", "on_the_relaxed_bare_face": "each element's outermost atom lies at a depth of 0.0 Å for Te and 0.5 Å for Nd", "note": "The lattice lengths are the unstrained crystal's, and the bare levels the strained film's.", "bare_work_function_eV": 3.08}, "fit": "6 cells of NdTe(100) on 2 of Ag₂MoO₄(110), with [011] along [001], in 120.7 Å² and 216 atoms; the film is strained by +3.1% and −2.8% in the plane and +0.1% along its normal", "values": {"electron_barrier_eV": 0.94, "hole_barrier_eV": 2.55, "work_of_separation_J_per_m2": 1.97, "shortest_distance_across_A": 2.16, "interface_dipole_eV": -1.32}, "standard_errors": {}, "definitions": {"electron_barrier_eV": "The substrate's conduction edge less the Fermi level.", "hole_barrier_eV": "The Fermi level less the substrate's valence edge.", "work_of_separation_J_per_m2": "The energy to part the interface into two relaxed slabs, with the film still strained.", "shortest_distance_across_A": "The shortest distance between an atom of the substrate and one of the film.", "interface_dipole_eV": "How far joining raises the film's levels against the substrate's, from where a common vacuum level puts them."}, "search": ["the learned potential PET-MAD, with D3's dispersion, relaxed 32 placings, and has a work of separation of 2.02 J/m² for this one", "Ag₂MoO₄ ends, before relaxing and in one cell of its face, in AgO₂, Ag₂Mo₂O₄ at 1.6 Å (the cut goes through a plane of Ag₂O₄, and leaves it partly filled, with AgO₂)", "NdTe ends, before relaxing and in one cell of its face, in NdTe, NdTe at 3.2 Å", "the potential has no spin, and was given La in place of Nd"], "other_endings": [], "bonding": "shortest distance across 2.16 Å (Nd–O, the film's atom first); contacts within 1.17 times their covalent radii and 0.7 Å of both atoms' shortest: Nd–O 8.3 per nm² at 2.16–2.41 Å, Te–Ag 1.7 per nm² at 2.77–2.96 Å, Nd–Ag 4.1 per nm² at 3.05–3.61 Å", "structure": {"cell_A": [[0.0, 9.24, 0.0], [-13.067, 0.0, 0.0], [0.0, 0.0, 44.8]], "symbols": "Ag O O Ag Ag Mo Mo O O O O O O Ag Ag O O Ag Ag Mo Mo O O O O O O Ag Ag O O Ag Ag Mo Mo O O O O O O Ag Ag O O Ag Ag Mo Mo O O O O O O Ag Ag O O Ag Ag Mo Mo O O O O O O Ag Ag O O Ag Ag Mo Mo O O O O O O Ag Ag O O Ag Ag Mo Mo O O O O O O Ag Ag O O Ag Ag Mo Mo O O O O O O Ag Ag O O Ag Ag Mo Mo O O O O O O Ag Ag O O Ag Ag Mo Mo O O O O O O Ag Ag O O Ag Ag Mo Mo O O O O O O Ag Ag O O Ag Ag Mo Mo O O O O O O Ag Nd Te Nd Te Nd Te Nd Te Nd Te Nd Te Nd Te Nd Te Nd Te Nd Te Nd Te Nd Te Nd Te Nd Te Nd Te Nd Te Nd Te Nd Te Nd Te Nd Te Nd Te Nd Te Nd Te Nd Te", "substrate_atoms": 168, "positions_from_the_learned_potential_A": [[-6.03, 8.7, 6.87], [-3.0, 0.6, 6.55], [-6.62, 1.49, 6.58], [-1.57, 5.6, 8.06], [-4.79, 5.44, 7.98], [-3.07, 8.62, 7.73], [-6.65, 2.38, 8.09], [-5.15, 3.34, 8.22], [-4.36, 7.41, 7.26], [-1.54, 3.45, 8.12], [-1.46, 7.75, 7.77], [-6.72, 1.23, 9.46], [-3.4, 0.18, 9.27], [-3.29, 3.16, 9.68], [-6.49, 8.08, 9.74], [-6.43, 5.69, 9.9], [-3.24, 6.02, 9.87], [-4.83, 1.15, 11.15], [-1.81, 1.18, 11.23], [-6.51, 4.61, 11.31], [-3.27, 6.99, 11.33], [-1.81, 8.01, 11.38], [-1.45, 3.62, 11.23], [-4.75, 7.99, 11.37], [-5.08, 3.54, 11.31], [-3.27, 5.9, 12.74], [-6.53, 5.65, 12.74], [-6.53, 8.08, 12.92], [-3.27, 3.46, 12.92], [-3.27, 1.03, 13.1], [-6.53, 1.28, 13.1], [-1.63, 5.77, 14.56], [-4.9, 5.77, 14.56], [-3.27, 0.0, 14.56], [-6.53, 2.31, 14.56], [-5.08, 3.34, 14.56], [-4.72, 8.21, 14.56], [-1.45, 3.34, 14.56], [-1.81, 8.21, 14.56], [-6.53, 1.28, 16.01], [-3.27, 1.03, 16.01], [-3.27, 3.46, 16.19], [-6.53, 8.08, 16.19], [-6.53, 5.65, 16.37], [-3.27, 5.9, 16.37], [-4.9, 1.16, 17.82], [-1.63, 1.16, 17.82], [-6.53, 4.62, 17.82], [-3.27, 6.93, 17.82], [-1.81, 7.96, 17.82], [-1.45, 3.59, 17.82], [-4.72, 7.96, 17.82], [-5.08, 3.59, 17.82], [-3.27, 5.9, 19.28], [-6.53, 5.65, 19.28], [-6.53, 8.08, 19.46], [-3.27, 3.46, 19.46], [-3.27, 1.03, 19.64], [-6.53, 1.28, 19.64], [-1.61, 5.91, 21.09], [-4.87, 5.65, 21.09], [-3.28, 9.2, 21.04], [-6.59, 2.34, 21.08], [-5.1, 3.32, 21.14], [-4.61, 8.0, 20.96], [-1.45, 3.54, 20.99], [-1.73, 8.32, 21.15], [-6.81, 1.32, 22.54], [-3.48, 0.99, 22.46], [-3.02, 3.18, 22.72], [-6.38, 8.16, 22.42], [-6.7, 4.43, 23.16], [-4.03, 4.91, 23.77], [-3.43, 0.93, 24.81], [-0.86, 9.02, 25.64], [-5.82, 4.33, 24.62], [-3.39, 6.57, 24.37], [-1.85, 6.69, 23.48], [-1.28, 4.33, 24.61], [-4.33, 7.93, 23.88], [-5.33, 2.62, 25.28], [-2.84, 6.71, 26.09], [-5.45, 6.03, 25.46], [-1.05, 2.19, 24.83], [-12.57, 8.7, 6.87], [-9.53, 0.6, 6.55], [-0.09, 1.49, 6.58], [-8.11, 5.6, 8.06], [-11.32, 5.44, 7.98], [-9.6, 8.62, 7.73], [-0.11, 2.38, 8.09], [-11.68, 3.34, 8.22], [-10.9, 7.41, 7.26], [-8.07, 3.45, 8.12], [-7.99, 7.75, 7.77], [-0.19, 1.23, 9.46], [-9.93, 0.18, 9.27], [-9.83, 3.16, 9.68], [-13.02, 8.08, 9.74], [-12.97, 5.69, 9.9], [-9.77, 6.02, 9.87], [-11.36, 1.15, 11.15], [-8.34, 1.18, 11.23], [-13.04, 4.61, 11.31], [-9.8, 6.99, 11.33], [-8.34, 8.01, 11.38], [-7.98, 3.62, 11.23], [-11.28, 7.99, 11.37], [-11.61, 3.54, 11.31], [-9.8, 5.9, 12.74], [0.0, 5.65, 12.74], [0.0, 8.08, 12.92], [-9.8, 3.46, 12.92], [-9.8, 1.03, 13.1], [0.0, 1.28, 13.1], [-8.17, 5.77, 14.56], [-11.43, 5.77, 14.56], [-9.8, 0.0, 14.56], [0.0, 2.31, 14.56], [-11.61, 3.34, 14.56], [-11.25, 8.21, 14.56], [-7.99, 3.34, 14.56], [-8.35, 8.21, 14.56], [0.0, 1.28, 16.01], [-9.8, 1.03, 16.01], [-9.8, 3.46, 16.19], [0.0, 8.08, 16.19], [0.0, 5.65, 16.37], [-9.8, 5.9, 16.37], [-11.43, 1.16, 17.82], [-8.17, 1.16, 17.82], [0.0, 4.62, 17.82], [-9.8, 6.93, 17.82], [-8.35, 7.96, 17.82], [-7.99, 3.59, 17.82], [-11.25, 7.96, 17.82], [-11.61, 3.59, 17.82], [-9.8, 5.9, 19.28], [0.0, 5.65, 19.28], [0.0, 8.08, 19.46], [-9.8, 3.46, 19.46], [-9.8, 1.03, 19.64], [0.0, 1.28, 19.64], [-7.89, 5.95, 21.05], [-11.34, 5.91, 20.94], [-10.02, 0.12, 21.16], [-0.03, 2.44, 21.01], [-11.64, 3.44, 20.97], [-11.5, 8.39, 21.13], [-7.99, 3.41, 20.93], [-8.68, 8.25, 21.63], [-0.09, 1.59, 22.56], [-10.18, 1.37, 22.39], [-9.9, 3.63, 22.66], [-0.13, 8.55, 22.93], [-12.36, 5.74, 22.95], [-9.32, 5.8, 22.91], [-11.47, 1.14, 24.71], [-8.46, 1.57, 24.07], [-13.0, 5.46, 24.54], [-9.29, 7.14, 24.07], [-7.66, 7.81, 24.46], [-7.3, 4.31, 25.88], [-10.61, 8.27, 23.9], [-11.69, 4.72, 25.58], [-9.54, 6.44, 25.75], [-13.04, 6.96, 25.63], [-9.93, 3.25, 25.5], [-0.67, 4.22, 37.81], [-2.85, 1.91, 38.25], [-2.85, 1.92, 34.89], [-0.67, 4.23, 34.72], [-0.67, 4.22, 31.61], [-2.84, 1.9, 31.41], [-2.84, 1.9, 27.76], [-0.67, 4.25, 28.37], [-9.38, 4.22, 37.81], [-11.56, 1.91, 38.25], [-11.56, 1.92, 34.89], [-9.38, 4.23, 34.72], [-9.38, 4.23, 31.58], [-11.55, 1.91, 31.42], [-11.55, 1.9, 27.9], [-9.33, 4.18, 28.41], [-5.03, 4.22, 37.81], [-7.2, 1.91, 38.25], [-7.2, 1.92, 34.89], [-5.03, 4.23, 34.72], [-5.03, 4.21, 31.61], [-7.21, 1.92, 31.57], [-7.06, 2.21, 26.77], [-5.03, 4.19, 28.46], [-0.67, 8.84, 37.81], [-2.85, 6.53, 38.25], [-2.85, 6.54, 34.89], [-0.67, 8.85, 34.72], [-0.67, 8.84, 31.65], [-2.86, 6.54, 31.58], [-2.93, 6.57, 28.3], [-0.62, 8.82, 28.49], [-9.38, 8.84, 37.81], [-11.56, 6.53, 38.25], [-11.56, 6.54, 34.89], [-9.38, 8.85, 34.72], [-9.36, 8.83, 31.51], [-11.55, 6.54, 31.52], [-11.42, 6.48, 27.22], [-9.28, 8.94, 28.22], [-5.03, 8.84, 37.81], [-7.2, 6.53, 38.25], [-7.2, 6.54, 34.89], [-5.03, 8.85, 34.72], [-5.05, 8.87, 31.54], [-7.19, 6.53, 31.52], [-7.24, 6.54, 26.67], [-5.15, 8.93, 28.21]], "relaxed_positions_A": [[-6.03, 8.7, 6.87], [-3.0, 0.6, 6.55], [-6.62, 1.49, 6.58], [-1.57, 5.6, 8.06], [-4.79, 5.44, 7.98], [-3.07, 8.62, 7.73], [-6.65, 2.38, 8.09], [-5.15, 3.34, 8.22], [-4.36, 7.41, 7.26], [-1.54, 3.45, 8.12], [-1.46, 7.75, 7.77], [-6.72, 1.23, 9.46], [-3.4, 0.18, 9.27], [-3.29, 3.16, 9.68], [-6.49, 8.08, 9.74], [-6.43, 5.69, 9.9], [-3.24, 6.02, 9.87], [-4.83, 1.15, 11.15], [-1.81, 1.18, 11.23], [-6.51, 4.61, 11.31], [-3.27, 6.99, 11.33], [-1.81, 8.01, 11.38], [-1.45, 3.62, 11.23], [-4.75, 7.99, 11.37], [-5.08, 3.54, 11.31], [-3.27, 5.9, 12.74], [-6.53, 5.65, 12.74], [-6.53, 8.08, 12.92], [-3.27, 3.46, 12.92], [-3.27, 1.03, 13.1], [-6.53, 1.28, 13.1], [-1.63, 5.77, 14.56], [-4.9, 5.77, 14.56], [-3.27, 0.0, 14.56], [-6.53, 2.31, 14.56], [-5.08, 3.34, 14.56], [-4.72, 8.21, 14.56], [-1.45, 3.34, 14.56], [-1.81, 8.21, 14.56], [-6.53, 1.28, 16.01], [-3.27, 1.03, 16.01], [-3.27, 3.46, 16.19], [-6.53, 8.08, 16.19], [-6.53, 5.65, 16.37], [-3.27, 5.9, 16.37], [-4.9, 1.16, 17.82], [-1.63, 1.16, 17.82], [-6.53, 4.62, 17.82], [-3.27, 6.93, 17.82], [-1.81, 7.96, 17.82], [-1.45, 3.59, 17.82], [-4.72, 7.96, 17.82], [-5.08, 3.59, 17.82], [-3.27, 5.9, 19.28], [-6.53, 5.65, 19.28], [-6.53, 8.08, 19.46], [-3.27, 3.46, 19.46], [-3.27, 1.03, 19.64], [-6.53, 1.28, 19.64], [-1.67, 5.89, 21.14], [-4.73, 5.65, 21.2], [-3.32, 9.22, 21.07], [-6.59, 2.37, 21.06], [-5.1, 3.35, 21.02], [-4.69, 8.04, 20.92], [-1.49, 3.52, 20.97], [-1.8, 8.33, 21.18], [-6.8, 1.36, 22.51], [-3.51, 1.09, 22.41], [-2.8, 3.1, 23.06], [-6.3, 8.23, 22.52], [-6.76, 4.27, 23.02], [-4.12, 4.92, 23.56], [-3.08, 0.82, 24.8], [-0.64, 9.01, 25.69], [-5.82, 4.32, 24.45], [-3.53, 6.59, 24.35], [-1.85, 6.55, 23.53], [-1.14, 4.17, 24.35], [-4.17, 8.08, 23.75], [-5.36, 2.69, 25.22], [-2.93, 6.58, 26.05], [-5.4, 6.08, 25.17], [-0.64, 2.22, 25.09], [-12.57, 8.7, 6.87], [-9.53, 0.6, 6.55], [-0.09, 1.49, 6.58], [-8.11, 5.6, 8.06], [-11.32, 5.44, 7.98], [-9.6, 8.62, 7.73], [-0.11, 2.38, 8.09], [-11.68, 3.34, 8.22], [-10.9, 7.41, 7.26], [-8.07, 3.45, 8.12], [-7.99, 7.75, 7.77], [-0.19, 1.23, 9.46], [-9.93, 0.18, 9.27], [-9.83, 3.16, 9.68], [-13.02, 8.08, 9.74], [-12.97, 5.69, 9.9], [-9.77, 6.02, 9.87], [-11.36, 1.15, 11.15], [-8.34, 1.18, 11.23], [-13.04, 4.61, 11.31], [-9.8, 6.99, 11.33], [-8.34, 8.01, 11.38], [-7.98, 3.62, 11.23], [-11.28, 7.99, 11.37], [-11.61, 3.54, 11.31], [-9.8, 5.9, 12.74], [0.0, 5.65, 12.74], [0.0, 8.08, 12.92], [-9.8, 3.46, 12.92], [-9.8, 1.03, 13.1], [0.0, 1.28, 13.1], [-8.17, 5.77, 14.56], [-11.43, 5.77, 14.56], [-9.8, 0.0, 14.56], [0.0, 2.31, 14.56], [-11.61, 3.34, 14.56], [-11.25, 8.21, 14.56], [-7.99, 3.34, 14.56], [-8.35, 8.21, 14.56], [0.0, 1.28, 16.01], [-9.8, 1.03, 16.01], [-9.8, 3.46, 16.19], [0.0, 8.08, 16.19], [0.0, 5.65, 16.37], [-9.8, 5.9, 16.37], [-11.43, 1.16, 17.82], [-8.17, 1.16, 17.82], [0.0, 4.62, 17.82], [-9.8, 6.93, 17.82], [-8.35, 7.96, 17.82], [-7.99, 3.59, 17.82], [-11.25, 7.96, 17.82], [-11.61, 3.59, 17.82], [-9.8, 5.9, 19.28], [0.0, 5.65, 19.28], [0.0, 8.08, 19.46], [-9.8, 3.46, 19.46], [-9.8, 1.03, 19.64], [0.0, 1.28, 19.64], [-7.73, 5.87, 21.12], [-11.2, 5.89, 20.94], [-10.04, 0.18, 21.19], [-0.06, 2.44, 21.01], [-11.67, 3.44, 21.0], [-11.51, 8.45, 21.1], [-8.03, 3.38, 20.85], [-8.74, 8.31, 21.84], [-0.16, 1.56, 22.53], [-10.28, 1.42, 22.4], [-9.94, 3.68, 22.71], [-0.15, 8.56, 22.99], [-12.55, 5.98, 22.6], [-9.27, 5.83, 22.79], [-11.19, 1.05, 24.97], [-8.47, 1.66, 24.1], [-13.21, 5.62, 24.2], [-9.21, 7.26, 23.85], [-7.57, 7.92, 24.4], [-7.22, 4.44, 25.77], [-10.67, 8.22, 23.92], [-11.65, 5.0, 25.06], [-9.34, 6.45, 25.54], [-13.22, 6.89, 25.6], [-9.96, 3.45, 25.48], [-0.62, 4.24, 37.56], [-2.8, 1.93, 38.0], [-2.8, 1.94, 34.63], [-0.62, 4.25, 34.47], [-0.6, 4.25, 31.37], [-2.8, 1.95, 31.25], [-2.71, 1.9, 27.63], [-0.56, 4.27, 28.17], [-9.33, 4.24, 37.56], [-11.51, 1.93, 38.0], [-11.51, 1.94, 34.63], [-9.33, 4.25, 34.47], [-9.33, 4.28, 31.39], [-11.49, 1.94, 31.3], [-11.47, 1.89, 27.9], [-9.34, 4.27, 28.26], [-4.97, 4.24, 37.56], [-7.15, 1.93, 38.0], [-7.15, 1.94, 34.63], [-4.97, 4.25, 34.47], [-4.99, 4.23, 31.4], [-7.18, 1.95, 31.34], [-7.04, 2.39, 26.75], [-4.87, 4.24, 28.31], [-0.62, 8.86, 37.56], [-2.8, 6.55, 38.0], [-2.8, 6.56, 34.63], [-0.62, 8.87, 34.47], [-0.61, 8.89, 31.48], [-2.81, 6.58, 31.44], [-2.79, 6.59, 28.21], [-0.55, 8.83, 28.45], [-9.33, 8.86, 37.56], [-11.51, 6.55, 38.0], [-11.51, 6.56, 34.63], [-9.33, 8.87, 34.47], [-9.31, 8.85, 31.28], [-11.51, 6.57, 31.33], [-11.33, 6.49, 26.74], [-9.2, 8.96, 28.05], [-4.97, 8.86, 37.56], [-7.15, 6.55, 38.0], [-7.15, 6.56, 34.63], [-4.97, 8.87, 34.47], [-5.01, 8.91, 31.31], [-7.14, 6.57, 31.33], [-7.19, 6.68, 26.42], [-5.05, 8.97, 28.06]], "largest_force_eV_per_A": 0.044}, "notes_on_the_results": {"warnings": ["Ag₂MoO₄'s bare levels, and so the dipole, are those of its partly filled plane, and may be far from a real surface's. So may the line-up, where the crystals hardly bond.", "The joined cell has rearranged, moving an atom of Ag in Ag₂MoO₄ by 3.0 Å and an atom of Nd in NdTe by 1.7 Å, and another search could end elsewhere.", "The crystals have begun to react or mix, and the values include that. These atoms have lost at least half of their shortest bonds to their own crystal, and are bonded to the other: 1 Ag of Ag₂MoO₄ (from O to Te) and 1 Ag of Ag₂MoO₄ (from O to Nd)."]}, "run_times": ["structure search with the learned potential PET-MAD and D3 (216 atoms): 883 s on 16 vCPUs (AMD EPYC).", "r²SCAN+rVV10 potentials and edges of a bulk crystal in our DFT code (14 atoms): 8 s on 16 vCPUs (Intel Xeon).", "HSE06 band edges of a bulk crystal in our DFT code (14 atoms): 13 s on 16 vCPUs (AMD EPYC).", "r²SCAN+rVV10 relaxation of a slab in our DFT code, 3 runs (48 to 216 atoms): 47 to 3,803 s each on 16 vCPUs (Intel Xeon).", "r²SCAN+rVV10 single point of a slab in our DFT code, 2 runs (168 to 216 atoms): 250 to 873 s each on 60 vCPUs (Intel Xeon).", "r²SCAN+rVV10 single point of a slab in our DFT code (48 atoms): 42 s on 16 vCPUs (Intel Xeon)."]}